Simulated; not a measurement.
{"subject": "Diffusion of S in place of Ni, with one Ni vacancy, along the Σ9 (221)[1-10] symmetric tilt boundary of NiAl (CsCl type)", "series": ["Vacancies, alone or with a guest, diffusing along the Σ9 (221)[1-10] symmetric tilt boundary of NiAl (CsCl type), in which the moving element changes", "Diffusion of S in place of Ni, with one Ni vacancy, along grain boundaries of NiAl (CsCl type), in which the boundary changes"], "method": "Plane-wave PAW r²SCAN, at a cutoff of 480 eV, with no spin–orbit coupling, zero-point energy, tunnelling or entropy. The periodic cell has 168 sites and one defect, 8.6 Å from its images. Its size is fixed, as are the atoms at its second boundary, 13.9 Å away. The perfect crystal's cell has 128 sites, and meshes that are about as dense. A learned potential proposed the defect's forms and the hops between them, some of several atoms at once, within about 4.5 Å of the boundary. An optimiser of ours then relaxed on r²SCAN's forces the forms that might be lowest, and the forms and saddles of the lowest routes, aiming at 0.03 eV/Å, on 5 k-points and with a Gaussian smearing of 0.25 eV. Those runs had no spin. It passed by those of the host's hops that the potential, corrected by the case's DFT results, put about 0.3 eV or more under their route's top. Hops in which atoms pass from site to site in a ring round the cell, or that take an antisite about half its width from the rest of the defect, were left out. Each relaxed hop was traced from end to end, in steps that move no atom by more than about 1 Å, so a short one may have no points but its ends and its top. No frequencies were calculated. Each energy is a single point on 30 k-points, with a search for lower electronic states, extrapolated from a smearing of 0.15 eV. There the program solves a few k-points and interpolates to the rest, and the search's trials take a coarser mesh. The other methods are such single points on r²SCAN's deciding structures, on 30 k-points, scaled to their own volume of NiAl: PBEsol (360 eV, lengths × 0.9993) and RPBE (360 eV, lengths × 1.0186). Lengths, charges and moments are r²SCAN's. A route is a chain of hops that carries S on without end, at least partly along the named direction, and its migration barrier is its highest point over that defect's lowest form. A guest and its vacancy or extra atom travel together, within about half the cell's width, so routes on which they part are left out. Of the host's atoms only Ni was sent from site to site, so forms and routes with antisites weren't sought, though any that turned up count. They could raise or lower the barrier. Each migration barrier counts from the lowest state in its own cell, so where the boundary binds the mover it can have a higher one than the crystal and still carry more.", "known_errors": "In random cases without a gap, a second search, twice as hard and on another potential, changed the easiest direction's value by 0.03 eV on average (2% of the mean value), and by over 0.1 eV in 4 of 32, and the other direction's by 0.02 eV on average (1% of the mean value), and by over 0.1 eV in 3 of 32. In tests, mostly of metals' grain boundaries, a new search in a cell of about twice the area changed the easiest direction's value by 0.15 eV on average (8% of the mean value), and by over 0.1 eV in 7 of 12, and the other direction's by 0.13 eV on average (6% of the mean value), and by over 0.1 eV in 3 of 11. One ordered boundary or interface at 0 K isn't a real one, which is more disordered and has many routes. ", "lab_check": "Too few measurements could be compared to pass or fail our migration barriers in conducting compounds. The mean error of r²SCAN was 1.56 eV for 3 loosely measured activation energies of guests in films of TiN (205% of their size, with all of ours too high). Such measurements disagree widely, and a film may have open gaps between its grains.", "clean_boundary": {"method": "r²SCAN", "crystal": "CsCl type", "sigma": 9, "disorientation_deg": 38.94, "energy_J_m2": 1.198, "excess_volume_A": 0.5, "roomiest_hole_radius_A": 2.11, "roomiest_hole_radius_in_the_bulk_A": 1.6, "repeat_in_coincidence_cells": 1, "found_by": "A search of 5,180 trials on interatomic potentials, ranked by the learned PET-MAD, varied the grains' slide, the boundary's number of atoms and its repeat, at the crystal's composition. r²SCAN relaxed the lowest candidates, and this is the lowest of those that ended soundly, or the simplest that ties with it. Another form lies within 3% of its energy."}, "doubts": ["At the boundary a lone Ni vacancy's lowest route passes through antisites in r²SCAN. Those weren't sought systematically beside the guest, so the guest's barrier may be too high, and its values don't compare with that vacancy's.", "Some of these results are doubtful; see the notes after them."], "in_the_perfect_crystal": [{"defect": "S in place of Ni, with one Ni vacancy", "searched": {"PET-MAD": {"starts": 20, "forms": 8, "paths": 120}, "r²SCAN": {"forms": 2, "paths": 4, "further_tops_looked_at": 3}}, "forms": [{"form": "A", "S": {"neighbours_A": {"Al": [2.38, 2.38, 2.38, 2.38]}, "next_atom_beyond_those_A": 2.77, "Voronoi_volume_A3": 13.5, "from_the_nearest_Ni_site_A": 0.43, "Bader_charge_e": -1.9}, "emptiest_Ni_site_before_it_was_emptied": {"neighbours_A": {"Al": [2.48, 2.48, 2.48, 2.48, 2.48, 2.48, 2.48, 2.48], "Ni": [2.86, 2.86, 2.86, 2.86, 2.86, 2.86]}, "next_atom_beyond_those_A": 4.05, "Voronoi_volume_A3": 11.7}, "nearest_atom_to_that_site_now_A": 2.42, "S_to_that_A": 2.44, "over_the_lowest_form_eV": {"r²SCAN": 0.0}}, {"form": "B", "S": {"neighbours_A": {"Al": [2.42, 2.44, 2.54, 2.54, 2.56, 2.57, 2.71, 2.74], "Ni": [2.79, 2.8, 2.92, 2.97, 3.1, 3.11]}, "next_atom_beyond_those_A": 3.83, "Voronoi_volume_A3": 12.8, "from_the_nearest_Ni_site_A": 0.22, "Bader_charge_e": -1.77}, "emptiest_Ni_site_before_it_was_emptied": {"neighbours_A": {"Al": [2.48, 2.48, 2.48, 2.48, 2.48, 2.48, 2.48, 2.48], "Ni": [2.86, 2.86, 2.86, 2.86, 2.86, 2.86]}, "next_atom_beyond_those_A": 4.05, "Voronoi_volume_A3": 11.7}, "nearest_atom_to_that_site_now_A": 2.36, "S_to_that_A": 4.27, "over_the_lowest_form_eV": {"r²SCAN": 0.31}}], "main_hops": [{"hop": 1, "between_forms": ["A", "A"], "atoms_that_move_A": [["S", 2.01]], "S_at_the_top": {"neighbours_A": {"Al": [2.23, 2.23, 2.23, 2.24]}, "next_atom_beyond_those_A": 3.3, "Voronoi_volume_A3": 15.5, "Bader_charge_e": -1.84}, "top_over_its_two_ends_eV": {"r²SCAN": [0.7, 0.7]}, "top_over_the_lowest_form_eV": {"r²SCAN": 0.7}}, {"hop": 2, "between_forms": ["B", "A"], "atoms_that_move_A": [["Ni", 2.94]], "Ni_at_the_top": {"neighbours_A": {"S": [2.22], "Al": [2.23, 2.26, 2.31, 2.35]}, "next_atom_beyond_those_A": 2.95, "Voronoi_volume_A3": 14.7}, "top_over_its_two_ends_eV": {"r²SCAN": [2.37, 2.67]}, "top_over_the_lowest_form_eV": {"r²SCAN": 2.67}}], "lowest_route_in_any_direction": {"hops_in_a_repeat": 7, "repeat_A": 2.86, "highest_hop": 2, "migration_barrier_eV": {"r²SCAN": 2.67, "PBEsol": 2.5, "RPBE": 2.31}}}], "at_the_boundary": [{"defect": "S in place of Ni, with one Ni vacancy", "searched": {"PET-MAD": {"starts": 112, "forms": 180, "paths": 635}, "r²SCAN": {"forms": 17, "paths": 13, "further_tops_looked_at": 9}}, "forms": [{"form": "A", "S": {"height_A": 1.99, "neighbours_A": {"Ni": [2.27, 2.41, 2.41], "Al": [2.59, 2.6, 2.64, 2.7, 2.75, 2.75]}, "next_atom_beyond_those_A": 3.36, "Voronoi_volume_A3": 14.3, "from_the_nearest_Ni_site_A": 0.64, "Bader_charge_e": -1.38}, "emptiest_Ni_site_before_it_was_emptied": {"height_A": 3.7, "neighbours_A": {"Ni": [2.4, 2.78, 2.78, 2.89, 2.9, 3.09, 3.09], "Al": [2.41, 2.43, 2.46, 2.46, 2.5, 2.5, 2.52]}, "next_atom_beyond_those_A": 3.97, "Voronoi_volume_A3": 11.6}, "nearest_atom_to_that_site_now_A": 1.77, "S_to_that_A": 1.77, "over_the_lowest_form_eV": {"r²SCAN": 0.0}}, {"form": "B", "S": {"height_A": 1.53, "neighbours_A": {"Ni": [2.22, 2.69, 2.7], "Al": [2.46, 2.6, 2.6, 2.7]}, "next_atom_beyond_those_A": 2.93, "Voronoi_volume_A3": 15.4, "from_the_nearest_Ni_site_A": 0.31, "Bader_charge_e": -1.45}, "emptiest_Ni_site_before_it_was_emptied": {"height_A": 3.66, "neighbours_A": {"Al": [2.37, 2.43, 2.49, 2.49, 2.49, 2.5, 2.5], "Ni": [2.43]}, "next_atom_beyond_those_A": 2.76, "Voronoi_volume_A3": 11.7}, "nearest_atom_to_that_site_now_A": 2.24, "S_to_that_A": 2.25, "over_the_lowest_form_eV": {"r²SCAN": 0.08}}, {"form": "C", "S": {"height_A": 0.38, "neighbours_A": {"Ni": [2.23], "Al": [2.37, 2.47, 2.52, 2.58]}, "next_atom_beyond_those_A": 2.87, "Voronoi_volume_A3": 15.6, "from_the_nearest_Ni_site_A": 1.33}, "antisites": ["Al on Ni, 2.4 Å from the empty site"], "atoms_between_sites": ["S"], "element_of_the_empty_site": "Al", "emptiest_Ni_site_before_it_was_emptied": {"height_A": 1.39, "neighbours_A": {"Al": [2.37, 2.37, 2.39, 2.62, 2.64, 2.64, 2.83], "Ni": [2.4, 2.48, 2.59, 2.59, 2.79]}, "next_atom_beyond_those_A": 3.91, "Voronoi_volume_A3": 11.5}, "nearest_atom_to_that_site_now_A": 0.19, "S_to_that_A": 2.54, "host_atoms_well_off_their_sites": 1, "over_the_lowest_form_eV": {"r²SCAN": 0.55}}, {"form": "D", "S": {"height_A": 0.03, "neighbours_A": {"Ni": [2.19, 2.25, 2.35, 2.35, 2.81], "Al": [2.37, 2.58, 2.76, 2.79]}, "next_atom_beyond_those_A": 3.11, "Voronoi_volume_A3": 12.7, "from_the_nearest_Ni_site_A": 2.25}, "antisites": ["Al on Ni, 4.7 Å from the empty site", "S on Al, 5.1 Å from the empty site"], "element_of_the_empty_site": "Ni", "emptiest_Ni_site_before_it_was_emptied": {"height_A": 2.77, "neighbours_A": {"Al": [2.38, 2.42, 2.47, 2.47, 2.51, 2.51, 2.51], "Ni": [2.48, 2.69, 2.76, 2.76, 2.89]}, "next_atom_beyond_those_A": 3.63, "Voronoi_volume_A3": 11.8}, "nearest_atom_to_that_site_now_A": 2.3, "S_to_that_A": 5.07, "host_atoms_well_off_their_sites": 1, "over_the_lowest_form_eV": {"r²SCAN": 0.72}}, {"form": "E", "S": {"height_A": 1.34, "neighbours_A": {"Ni": [2.26, 2.32, 2.42], "Al": [2.42, 2.43, 2.44, 2.64]}, "next_atom_beyond_those_A": 3.14, "Voronoi_volume_A3": 13.5, "from_the_nearest_Ni_site_A": 0.6}, "emptiest_Ni_site_before_it_was_emptied": {"height_A": 1.28, "neighbours_A": {"Al": [2.34, 2.39, 2.56, 2.56, 2.58, 2.58, 2.79], "Ni": [2.43, 2.55, 2.62, 2.62]}, "next_atom_beyond_those_A": 3.68, "Voronoi_volume_A3": 12.0}, "nearest_atom_to_that_site_now_A": 2.17, "S_to_that_A": 3.52, "over_the_lowest_form_eV": {"r²SCAN": 1.21}}, {"form": "F", "S": {"height_A": 1.68, "neighbours_A": {"Ni": [2.21, 2.26], "Al": [2.31, 2.53, 2.58, 2.76]}, "next_atom_beyond_those_A": 3.06, "Voronoi_volume_A3": 15.2, "from_the_nearest_Ni_site_A": 0.72}, "antisites": ["Ni on Al, 2.4 Å from the empty site"], "atoms_between_sites": ["Al", "S"], "element_of_the_empty_site": "Ni", "emptiest_Ni_site_before_it_was_emptied": {"height_A": 1.35, "neighbours_A": {"Al": [2.42, 2.42, 2.44, 2.46, 2.57, 2.57, 2.67, 2.69], "Ni": [2.62, 2.62, 2.7, 2.79]}, "next_atom_beyond_those_A": 3.28, "Voronoi_volume_A3": 11.9}, "nearest_atom_to_that_site_now_A": 2.24, "S_to_that_A": 2.24, "host_atoms_well_off_their_sites": 2, "over_the_lowest_form_eV": {"r²SCAN": 1.54}}], "main_hops": [{"hop": 1, "between_forms": ["E", "E"], "atoms_that_move_A": [["S", 2.97]], "S_at_the_top": {"height_A": 1.17, "neighbours_A": {"Al": [2.25, 2.27, 2.32], "Ni": [2.26]}, "next_atom_beyond_those_A": 2.69, "Voronoi_volume_A3": 15.2}, "top_over_its_two_ends_eV": {"r²SCAN": [0.75, 0.75]}, "top_over_the_lowest_form_eV": {"r²SCAN": 1.96}}, {"hop": 2, "between_forms": ["F", "B"], "atoms_that_move_A": [["Ni", 2.27], ["Al", 1.61]], "Ni_at_the_top": {"height_A": 2.22, "neighbours_A": {"S": [2.11], "Al": [2.34, 2.4, 2.54, 2.64], "Ni": [2.69, 2.73]}, "next_atom_beyond_those_A": 2.92, "Voronoi_volume_A3": 14.9}, "top_over_its_two_ends_eV": {"r²SCAN": [0.52, 1.99]}, "top_over_the_lowest_form_eV": {"r²SCAN": 2.06}}, {"hop": 3, "between_forms": ["one that isn't listed", "E"], "atoms_that_move_A": [["Ni", 2.62]], "Ni_at_the_top": {"height_A": 1.5, "neighbours_A": {"S": [2.31], "Al": [2.36, 2.36, 2.41, 2.45], "Ni": [2.49]}, "next_atom_beyond_those_A": 2.9, "Voronoi_volume_A3": 14.8}, "top_over_the_lowest_form_eV": {"r²SCAN": 2.07}}, {"hop": 4, "between_forms": ["D", "C"], "atoms_that_move_A": [["Ni", 2.78], ["S", 1.32]], "S_at_the_top": {"height_A": 0.68, "neighbours_A": {"Ni": [2.17, 2.19], "Al": [2.35, 2.52, 2.53]}, "next_atom_beyond_those_A": 2.93, "Voronoi_volume_A3": 14.5}, "top_over_its_two_ends_eV": {"r²SCAN": [1.88, 2.06]}, "top_over_the_lowest_form_eV": {"r²SCAN": 2.6}}], "lowest_route_along_[1-10]": {"hops_in_a_repeat": 7, "repeat_A": {"[1-10]": 4.05, "[11-4]": 0.0}, "highest_hop": 3, "migration_barrier_eV": {"r²SCAN": 2.07, "PBEsol": 2.12, "RPBE": 1.82}}, "lowest_route_along_[11-4]": {"hops_in_a_repeat": 13, "repeat_A": {"[1-10]": 2.02, "[11-4]": 6.08}, "highest_hop": 4, "migration_barrier_eV": {"r²SCAN": 2.6, "PBEsol": 2.66, "RPBE": 2.27}}}], "result": {"in the perfect crystal": {"migration_barrier_eV": {"r²SCAN": 2.67, "PBEsol": 2.5, "RPBE": 2.31}}, "along [1-10]": {"migration_barrier_eV": {"r²SCAN": 2.07, "PBEsol": 2.12, "RPBE": 1.82}}, "along [11-4]": {"migration_barrier_eV": {"r²SCAN": 2.6, "PBEsol": 2.66, "RPBE": 2.27}}, "segregation_energy_eV_negative_if_bound": {"r²SCAN": -1.46, "PBEsol": -1.41, "RPBE": -1.2}, "easiest_top_over_the_lowest_state_in_the_perfect_crystal_eV": {"r²SCAN": 0.61, "PBEsol": 0.71, "RPBE": 0.62}, "easiest_direction_less_the_perfect_crystal_eV": {"r²SCAN": -0.61, "PBEsol": -0.38, "RPBE": -0.49}, "agreement": "The methods agree on the sign. In r²SCAN, PBEsol and RPBE the migration barrier is lower along the boundary. They span 0.23 eV, or 38% of the largest.", "with_the_segregation_energy_counted": {"about": "That difference plus the segregation energy is the change in the activation energy of the flux that this defect carries, while it's dilute and in equilibrium with the perfect crystal. A strongly bound one soon fills its sites, and then gains less. Another defect may carry more.", "easiest_direction_less_the_perfect_crystal_eV": {"r²SCAN": -2.06, "PBEsol": -1.79, "RPBE": -1.69}, "agreement": "The methods agree on the sign. In r²SCAN, PBEsol and RPBE that flux has a lower activation energy along the boundary. They span 0.37 eV, or 18% of the largest."}, "log10_rates": {"about": "The common logarithm of (kT/h) exp(−E/kT), per second, with that migration barrier as E. The prefactor is assumed, and entropies and correlation are left out, so it may be off by a few powers of ten. It's for a defect that is already there.", "at_100_C": {"easiest direction": {"r²SCAN": -15.1, "PBEsol": -15.7, "RPBE": -11.7, "spread": 4.0}, "perfect crystal": {"r²SCAN": -23.2, "PBEsol": -20.9, "RPBE": -18.3, "spread": 4.9}}, "at_400_C": {"easiest direction": {"r²SCAN": -2.4, "PBEsol": -2.7, "RPBE": -0.5, "spread": 2.2}, "perfect crystal": {"r²SCAN": -6.8, "PBEsol": -5.6, "RPBE": -4.1, "spread": 2.7}}}}, "structures": {"of": "S in place of Ni, with one Ni vacancy, at the boundary, relaxed in r²SCAN", "cell_A": [[6.075, 6.075, 0.0], [-6.075, 6.075, 0.0], [0.0, 0.0, 27.7289]], "boundary_at_z_A": 13.86, "symbols": "Al Al Al Al Al Al Al Al Al Ni Ni Ni Ni Ni Ni Ni Ni Ni Ni Ni Ni Al Al Al Al Al Al Al Al Al Al Al Al Al Al Al Al Al Al Al Al Al Al Al Al Al Al Al Al Al Al Al Al Al Al Al Al Al Al Al Al Al Al Al Al Al Al Al Al Al Al Al Al Al Al Al Al Al Al Al Al Al Al Al Al Al Al Al Al Al Al Al Al Al Al Al Ni Ni Ni Ni Ni Ni Ni Ni Ni Ni Ni Ni Ni Ni Ni Ni Ni Ni Ni Ni Ni Ni Ni Ni Ni Ni Ni Ni Ni Ni Ni Ni Ni Ni Ni Ni Ni Ni Ni Ni Ni Ni Ni Ni Ni Ni Ni Ni Ni Ni Ni Ni Ni Ni Ni Ni Ni Ni Ni Ni Ni Ni Ni Ni Ni Ni Ni Ni Ni Ni S", "lowest_form_A": [[2.02, 10.37, 0.31], [-0.0, 8.34, 27.45], [2.02, 6.4, 27.49], [4.05, 4.29, 0.31], [2.02, 2.27, 27.45], [4.05, 0.33, 27.49], [6.08, 10.37, 0.31], [4.05, 8.34, 27.45], [6.08, 6.4, 27.49], [2.02, 8.18, 1.28], [-0.0, 6.52, 1.34], [-0.0, 10.44, 26.16], [2.02, 12.04, 26.34], [4.05, 2.11, 1.28], [2.02, 0.44, 1.34], [2.02, 4.37, 26.16], [4.05, 5.97, 26.34], [6.08, 8.18, 1.28], [4.05, 6.52, 1.34], [4.05, 10.44, 26.16], [6.08, 12.04, 26.34], [0.0, 11.68, 2.29], [-0.0, 8.82, 2.75], [0.0, 6.27, 4.02], [2.02, 9.62, 5.04], [2.02, 6.9, 5.95], [-0.0, 10.3, 6.92], [-0.0, 7.58, 7.9], [2.0, 10.97, 8.8], [2.0, 8.21, 9.74], [-0.0, 11.72, 10.86], [-0.0, 9.05, 11.71], [2.01, 9.83, 13.6], [-0.0, 11.79, 13.6], [-0.0, 7.77, 14.22], [2.03, 6.54, 16.14], [2.03, 9.38, 16.62], [2.02, 11.94, 17.88], [-0.0, 8.62, 18.91], [-0.0, 11.33, 19.81], [2.02, 7.95, 20.78], [2.02, 10.64, 21.7], [-0.0, 7.28, 22.66], [-0.0, 10.02, 23.64], [2.02, 6.56, 24.74], [2.02, 9.34, 25.51], [2.02, 5.6, 2.29], [2.02, 2.75, 2.74], [2.03, 0.21, 4.01], [4.06, 3.55, 5.04], [4.05, 0.83, 5.95], [2.03, 4.2, 6.93], [2.02, 1.54, 7.84], [4.07, 4.9, 8.8], [4.07, 2.14, 9.74], [2.18, 5.56, 10.78], [2.03, 2.84, 11.7], [4.05, 3.75, 13.6], [1.98, 5.68, 13.63], [2.07, 1.7, 14.18], [4.04, 0.46, 16.14], [4.04, 3.31, 16.62], [4.05, 5.87, 17.88], [2.02, 2.54, 18.9], [2.02, 5.26, 19.82], [4.05, 1.88, 20.78], [4.05, 4.57, 21.7], [2.02, 1.2, 22.66], [2.02, 3.94, 23.64], [4.05, 0.49, 24.74], [4.05, 3.26, 25.51], [4.05, 11.67, 2.29], [4.05, 8.82, 2.74], [4.05, 6.28, 4.01], [6.07, 9.62, 5.06], [6.07, 6.92, 5.97], [4.04, 10.28, 6.93], [4.06, 7.62, 7.84], [6.07, 11.03, 8.86], [6.07, 8.3, 9.8], [3.88, 11.63, 10.77], [4.04, 8.92, 11.7], [6.07, 9.68, 13.75], [4.08, 11.76, 13.63], [4.0, 7.77, 14.18], [6.07, 6.54, 16.14], [6.07, 9.36, 16.68], [6.07, 11.95, 17.9], [4.05, 8.62, 18.9], [4.05, 11.33, 19.82], [6.07, 7.95, 20.78], [6.07, 10.64, 21.71], [4.05, 7.28, 22.66], [4.05, 10.02, 23.64], [6.07, 6.56, 24.74], [6.08, 9.34, 25.51], [2.02, 10.29, 2.74], [2.02, 7.68, 3.66], [0.0, 10.93, 4.55], [-0.0, 8.26, 5.44], [2.03, 11.65, 6.43], [1.99, 8.92, 7.4], [2.06, 6.23, 8.33], [-0.0, 9.67, 9.29], [1.98, 10.12, 11.1], [1.98, 7.72, 12.28], [-0.0, 9.99, 15.13], [2.01, 11.64, 15.23], [-0.0, 7.91, 16.62], [-0.0, 10.53, 17.5], [2.02, 7.33, 18.39], [2.03, 9.97, 19.3], [-0.0, 6.6, 20.28], [-0.0, 9.31, 21.27], [-0.0, 12.0, 22.23], [2.03, 8.6, 23.17], [2.02, 11.37, 24.03], [-0.0, 8.03, 24.96], [4.05, 4.22, 2.74], [4.05, 1.61, 3.66], [2.02, 4.83, 4.54], [2.03, 2.2, 5.44], [4.04, 5.57, 6.43], [4.08, 2.85, 7.4], [4.01, 0.16, 8.33], [2.0, 3.6, 9.34], [2.01, 0.89, 10.16], [4.09, 4.05, 11.1], [4.09, 1.64, 12.28], [2.06, 0.06, 12.46], [2.02, 3.91, 15.13], [4.06, 5.56, 15.23], [2.03, 1.83, 16.6], [2.02, 4.48, 17.51], [4.05, 1.25, 18.39], [4.05, 3.89, 19.3], [2.02, 0.52, 20.27], [2.02, 3.23, 21.27], [2.02, 5.93, 22.23], [4.05, 2.52, 23.17], [4.05, 5.29, 24.03], [2.02, 1.96, 24.96], [6.07, 10.28, 2.75], [6.07, 7.69, 3.67], [4.05, 10.9, 4.54], [4.04, 8.27, 5.44], [6.07, 11.64, 6.46], [6.07, 8.96, 7.43], [6.07, 6.26, 8.38], [4.07, 9.68, 9.34], [4.06, 6.96, 10.17], [6.07, 10.3, 11.25], [6.07, 7.77, 12.28], [4.0, 6.13, 12.46], [4.05, 9.98, 15.12], [6.07, 11.62, 15.3], [4.04, 7.9, 16.6], [4.05, 10.55, 17.51], [6.07, 7.33, 18.39], [6.07, 9.97, 19.32], [4.05, 6.6, 20.27], [4.05, 9.3, 21.26], [4.05, 12.0, 22.23], [6.07, 8.6, 23.17], [6.07, 11.37, 24.03], [4.05, 8.03, 24.96], [-0.01, 6.42, 11.88]], "top_of_the_easiest_route_A": [[2.02, 10.37, 0.31], [0.0, 8.34, 27.45], [2.02, 6.4, 27.49], [4.05, 4.29, 0.31], [2.02, 2.27, 27.45], [4.05, 0.33, 27.49], [6.08, 10.37, 0.31], [4.05, 8.34, 27.45], [6.08, 6.4, 27.49], [2.02, 8.18, 1.28], [0.0, 6.52, 1.34], [0.0, 10.44, 26.16], [2.02, 12.04, 26.34], [4.05, 2.11, 1.28], [2.02, 0.44, 1.34], [2.02, 4.37, 26.16], [4.05, 5.97, 26.34], [6.08, 8.18, 1.28], [4.05, 6.52, 1.34], [4.05, 10.44, 26.16], [6.08, 12.04, 26.34], [-0.0, 11.63, 2.27], [0.0, 8.79, 2.74], [0.0, 6.23, 4.0], [2.02, 9.56, 5.02], [2.02, 6.83, 5.94], [-0.0, 10.22, 6.89], [0.0, 7.52, 7.82], [2.02, 10.89, 8.71], [2.02, 8.14, 9.75], [-0.01, 11.63, 10.91], [-0.02, 8.82, 11.58], [2.13, 9.92, 13.28], [-0.04, 11.88, 13.67], [-0.08, 7.79, 14.09], [2.02, 6.62, 16.16], [2.12, 9.31, 17.13], [2.04, 12.02, 17.88], [0.0, 8.7, 18.9], [-0.0, 11.39, 19.79], [2.03, 8.01, 20.8], [2.02, 10.7, 21.74], [0.0, 7.33, 22.66], [0.0, 10.05, 23.65], [2.03, 6.59, 24.76], [2.03, 9.36, 25.51], [2.02, 5.56, 2.27], [2.02, 2.72, 2.75], [2.02, 0.16, 3.99], [4.05, 3.48, 5.03], [4.05, 0.76, 5.94], [2.02, 4.14, 6.89], [2.02, 1.44, 7.82], [4.04, 4.81, 8.77], [4.05, 2.06, 9.78], [2.02, 5.52, 10.91], [2.02, 2.69, 11.59], [3.81, 3.87, 13.51], [2.0, 5.85, 13.68], [2.0, 1.74, 14.22], [4.01, 0.65, 16.11], [3.91, 3.4, 16.73], [4.06, 5.97, 17.86], [2.02, 2.63, 18.93], [2.03, 5.31, 19.87], [4.04, 1.94, 20.78], [4.05, 4.62, 21.71], [2.02, 1.25, 22.66], [2.02, 3.98, 23.66], [4.05, 0.52, 24.75], [4.05, 3.29, 25.5], [4.05, 11.63, 2.27], [4.05, 8.79, 2.74], [4.05, 6.23, 4.0], [6.07, 9.56, 5.02], [6.07, 6.84, 5.94], [4.05, 10.22, 6.89], [4.04, 7.52, 7.83], [6.08, 10.88, 8.76], [6.07, 8.13, 9.76], [4.04, 11.63, 10.88], [4.06, 8.8, 11.57], [6.24, 9.92, 13.52], [4.1, 11.79, 13.64], [4.02, 7.94, 14.16], [6.06, 6.8, 16.09], [6.09, 9.5, 16.68], [6.05, 12.08, 17.88], [4.08, 8.69, 18.92], [4.05, 11.42, 19.82], [6.08, 8.01, 20.78], [6.07, 10.7, 21.72], [4.05, 7.33, 22.65], [4.05, 10.06, 23.65], [6.07, 6.59, 24.75], [6.08, 9.36, 25.51], [2.02, 10.26, 2.73], [2.02, 7.63, 3.64], [-0.0, 10.85, 4.51], [-0.0, 8.2, 5.42], [2.02, 11.58, 6.37], [2.02, 8.86, 7.37], [2.02, 6.15, 8.34], [-0.01, 9.58, 9.28], [0.01, 6.77, 10.13], [2.0, 10.18, 10.97], [2.0, 7.79, 12.3], [-0.01, 6.11, 12.44], [-0.02, 8.07, 16.52], [-0.07, 10.62, 17.36], [2.03, 7.31, 18.44], [2.02, 10.07, 19.4], [-0.0, 6.67, 20.29], [-0.0, 9.37, 21.26], [-0.01, 12.06, 22.23], [2.03, 8.64, 23.18], [2.02, 11.42, 24.03], [-0.0, 8.05, 24.96], [4.05, 4.18, 2.73], [4.05, 1.56, 3.65], [2.02, 4.77, 4.52], [2.02, 2.12, 5.42], [4.05, 5.5, 6.4], [4.05, 2.78, 7.39], [4.06, 0.09, 8.34], [2.02, 3.48, 9.28], [2.01, 0.68, 10.1], [4.04, 4.07, 11.06], [4.06, 1.74, 12.43], [2.01, 0.08, 12.48], [2.01, 4.02, 15.18], [4.07, 5.68, 15.22], [1.98, 1.93, 16.64], [1.98, 4.63, 17.58], [4.05, 1.36, 18.38], [4.06, 3.97, 19.3], [2.01, 0.57, 20.29], [2.02, 3.27, 21.29], [2.02, 5.98, 22.26], [4.06, 2.57, 23.17], [4.05, 5.34, 24.02], [2.02, 1.98, 24.96], [6.07, 10.26, 2.73], [6.07, 7.63, 3.64], [4.05, 10.85, 4.51], [4.05, 8.2, 5.43], [6.07, 11.58, 6.4], [6.07, 8.85, 7.38], [6.06, 6.16, 8.34], [4.05, 9.58, 9.27], [4.03, 6.77, 10.15], [6.07, 10.14, 11.05], [6.05, 7.81, 12.36], [4.04, 6.15, 12.48], [2.81, 10.8, 15.36], [6.03, 11.71, 15.26], [4.06, 8.04, 16.58], [4.12, 10.67, 17.48], [6.09, 7.39, 18.39], [6.05, 10.06, 19.31], [4.08, 6.65, 20.26], [4.06, 9.37, 21.27], [4.06, 12.06, 22.24], [6.07, 8.64, 23.17], [6.07, 11.42, 24.03], [4.05, 8.05, 24.96], [0.68, 9.89, 15.3]]}, "notes_on_the_results": {"doubts": ["For S in place of Ni, with one Ni vacancy, at the boundary: its route along [1-10] passes a form with an atom on another element's site, and such routes weren't sought systematically.", "For S in place of Ni, with one Ni vacancy, at the boundary: its route along [11-4] passes a form with an atom on another element's site, and such routes weren't sought systematically."]}, "run_times": ["search for forms and paths on the learned potential PET-MAD, 2 runs (127 to 167 atoms): 33 to 8,905 s each on 16 vCPUs (AMD EPYC, AMD EPYC 9755).", "r²SCAN relaxations of forms, paths and saddles in the DFT code, 42 runs (127 to 167 atoms): 77 to 3,750 s each on 8 vCPUs (AMD EPYC, Intel Xeon).", "search for forms and paths on the learned potential PET-MAD, 15 runs (127 to 167 atoms): 2 to 1,246 s each on 8 vCPUs (AMD EPYC, AMD EPYC 9755, Intel Xeon).", "r²SCAN single point, with a search for lower electronic states, in the DFT code, 10 runs (167 atoms): 585 to 2,052 s each on 16 vCPUs (AMD EPYC, AMD EPYC 9755, Intel Xeon, Intel Xeon 6975P-C, Intel Xeon Platinum 8259CL).", "PBEsol stresses of the perfect crystal, for its lattice, in the DFT code (2 atoms): 5 s on 16 vCPUs (AMD EPYC).", "PBEsol single point, with a search for lower electronic states, in the DFT code, 6 runs (127 to 167 atoms): 22 to 27 s each on one H100.", "RPBE stresses of the perfect crystal, for its lattice, in the DFT code (2 atoms): 7 s on 16 vCPUs (AMD EPYC).", "RPBE single point, with a search for lower electronic states, in the DFT code, 7 runs (127 to 167 atoms): 18 to 40 s each on one H100.", "r²SCAN single point, with a search for lower electronic states, in the DFT code, 2 runs (128 to 168 atoms): 32 to 41 s each on one H200.", "PBEsol single point, with a search for lower electronic states, in the DFT code, 2 runs (128 to 168 atoms): 18 to 24 s each on one H200.", "RPBE single point, with a search for lower electronic states, in the DFT code (168 atoms): 26 s on one H200.", "r²SCAN relaxations of forms, paths and saddles in the DFT code, 2 runs (127 atoms): 9 to 20 s each on one H100.", "force constants on the learned potential PET-MAD, from which DFT's optimiser starts (127 atoms): 69 s on 8 vCPUs (AMD EPYC 9755).", "r²SCAN single point, with a search for lower electronic states, in the DFT code, 4 runs (127 atoms): 35 to 45 s each on one H100."]}